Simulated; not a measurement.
{"material": "P6₃/mmc C(0001) on P2₁/m ZrSe₃(001)", "family": "metals on semiconductors and insulators", "design": {"substrate": "ZrSe3", "film": "C P6_3/mmc", "fit": 1}, "method": "One abrupt interface between two stoichiometric slabs in vacuum, at 0 K, with the film strained to the substrate. Indices are on the axes of each space group's standard setting. Each crystal was relaxed beforehand in r²SCAN+rVV10 in VASP. The learned potential PET-MAD ranked its faces and endings, and with D3 chose the arrangement, and but for magnetic metals and some other magnets set the film's thinning and inner displacements and each slab's far face, which DFT holds as they are. r²SCAN+rVV10 in our DFT code (PAW, 480 eV, dipole correction) relaxed up to 6 Å on each side of the interface, and the same atoms of each slab alone, for up to three pairs of endings. The values are those of the pair with the highest work of separation less the cost of its two cuts, which is the potential's less what the bare slabs gain in DFT. Band edges are those of the unstrained bulk crystals in HSE06, plus any spin–orbit shift from r²SCAN in VASP, lined up by the atoms' potentials in each slab's middle, and followed to the interface along any field there.", "check_against_measurements": {"summary": "The barriers were compared with published measurements on 249 pairs, whatever face was measured and with a pair's two barriers related by its measured gap, and were 0.45 eV off for electrons and 0.53 for holes (root mean square), with the largest misses on wide gaps. Their differences between two substrates under one metal beat predicting none, though for electrons only narrowly without the gaps of over 5 eV, but those between two metals on one substrate didn't: they were 0.44 eV off against 0.38, though 70% of those measured at 0.2 eV or more had the right sign. The works were compared with those of 62 pairs, mostly from liquid drops on ceramics or glass and then raised by 28% (the median by which the solid metals' calculated surface energies exceed their liquids' measured surface tensions), and were 0.76 J/m² too high on average, most of all on nitrides, SiC and diamond, and their differences were worse than predicting none (1.04 against 0.54 J/m²). The dipole is unchecked. Where two metals' barriers were calculated to differ by 0.65 eV or more, the measured difference was typically a third of that, so a ranking of metals is the calculation's, and may not hold in real contacts. The 25 electron barriers that were calculated at 0.6 eV or less, with 1.5 eV or more for holes, were 0.5 eV too low on average. About a fifth of the library was added after this comparison: most of its magnets, ordered alloys and semimetals, every crystal of over 24 atoms, and those with Pr, Nd or a noble gas. Eleven electron barriers with those metals, seven of them Cr's, were then 0.77 eV off, or 0.43 without Cr on BN, which was 2.2 eV too low. Three more were stopped unfinished.", "properties": {"electron barrier": {"bar": "missed, with an error in a change of substrate of 0.63 eV, against a bar of 0.40 and 1.31 for predicting no change", "least_change_taken_as_resolved": "0.65 eV"}, "hole barrier": {"bar": "missed, with an error in a change of substrate of 0.80 eV, against a bar of 0.40 and 1.71 for predicting no change", "least_change_taken_as_resolved": "0.8 eV"}}, "failed": {"a barrier's change between two metals on one substrate": "an error of 0.44 eV, against a bar of 0.40 and 0.38 for predicting no change", "work of separation": "an error in a change of 1.04 J/m², against a bar of 0.45 and 0.54 for predicting no change"}}, "known_limit": "Against measurements of liquid metals on crystals with a gap, this method's works of separation did worse than predicting no change. They are those of ideal, clean faces, and can be many times the measured ones, above all on diamond, SiC and nitrides.", "warnings": ["Nothing tests how far the two crystals would react in time, or whether this interface could be grown. Other faces, endings or oxygen contents can give very different values."], "caution": "Some of these results are doubtful; see the notes after them.", "substrate": {"formula": "ZrSe3", "space_group": "P2_1/m", "lattice_lengths_A": [5.418, 3.761, 9.544], "face": "(001)", "cells_in_the_ending": 1, "outer_planes_before_relaxing": "Se₂, Zr at 1.7 Å, Se at 2.6 Å", "on_the_relaxed_bare_face": "each element's outermost atom lies at a depth of 0.0 Å for Se and 1.6 Å for Zr", "hse06_gap_eV": 0.95, "r2scan_rvv10_gap_without_spin_orbit_coupling_eV": 0.56, "spin_orbit_coupling_included": true, "bare_ionisation_energy_eV": 5.7, "bare_electron_affinity_eV": 4.75}, "film": {"formula": "C", "space_group": "P6_3/mmc", "lattice_lengths_A": [2.456, 2.456, 6.64], "face": "(0001)", "cells_in_the_ending": 1, "outer_planes_before_relaxing": "C₂, C₂ at 3.3 Å", "note": "The lattice lengths are the unstrained crystal's, and the bare levels the strained film's.", "bare_work_function_eV": 4.46}, "fit": "15 cells of C(0001) on 4 of ZrSe₃(001), with [11-20] along [010], in 81.5 Å² and 216 atoms; the film is strained by +2.1% and +1.9% in the plane and +0.4% along its normal", "values": {"electron_barrier_eV": 0.27, "hole_barrier_eV": 0.67, "work_of_separation_J_per_m2": 0.31, "shortest_distance_across_A": 3.59, "interface_dipole_eV": -0.56}, "standard_errors": {"electron_barrier_eV": 0.21, "hole_barrier_eV": 0.21, "interface_dipole_eV": 0.21}, "definitions": {"electron_barrier_eV": "The substrate's conduction edge less the Fermi level.", "hole_barrier_eV": "The Fermi level less the substrate's valence edge.", "work_of_separation_J_per_m2": "The energy to part the interface into two relaxed slabs, with the film still strained.", "shortest_distance_across_A": "The shortest distance between an atom of the substrate and one of the film.", "interface_dipole_eV": "How far joining raises the film's levels against the substrate's, from where a common vacuum level puts them.", "standard_errors": "Rough allowances for tied endings, a field in a slab, charge in r²SCAN's bands or a semimetal's gap on the k-mesh. They aren't statistical, and leave out the method's own error."}, "search": ["the learned potential PET-MAD, with D3's dispersion, relaxed 32 placings, and has a work of separation of 0.23 J/m² for this one", "ZrSe₃ ends, before relaxing and in one cell of its face, in Se₂, Zr at 1.7 Å, Se at 2.6 Å", "C ends, before relaxing and in one cell of its face, in C₂, C₂ at 3.3 Å"], "other_endings": [], "bonding": "shortest distance across 3.59 Å (C–Se, the film's atom first); contacts within 1.17 times their covalent radii and 0.7 Å of both atoms' shortest: none", "structure": {"cell_A": [[-7.522, 0.0, 0.0], [-3.761, -10.835, 0.0], [0.0, 0.0, 53.76]], "symbols": "Se Se Zr Se Se Zr Se Se Se Se Zr Se Se Zr Se Se Se Se Zr Se Se Zr Se Se Se Se Zr Se Se Zr Se Se Se Se Zr Se Se Zr Se Se Se Se Zr Se Se Zr Se Se Se Se Zr Se Se Zr Se Se Se Se Zr Se Se Zr Se Se Se Se Zr Se Se Zr Se Se Se Se Zr Se Se Zr Se Se Se Se Zr Se Se Zr Se Se Se Se Zr Se Se Zr Se Se C C C C C C C C C C C C C C C C C C C C C C C C C C C C C C C C C C C C C C C C C C C C C C C C C C C C C C C C C C C C C C C C C C C C C C C C C C C C C C C C C C C C C C C C C C C C C C C C C C C C C C C C C C C C C C C C C C C C C C C C", "substrate_atoms": 96, "positions_from_the_learned_potential_A": [[-6.58, -0.19, 7.25], [-6.59, -3.26, 7.28], [-4.7, -4.44, 8.9], [-4.7, -1.73, 9.89], [-6.58, -4.44, 10.88], [-6.58, -1.73, 11.87], [-4.7, -2.93, 13.47], [-4.7, -0.57, 13.53], [-6.58, -4.36, 16.71], [-6.58, -2.01, 16.77], [-4.7, -3.21, 18.37], [-4.7, -0.49, 19.34], [-6.58, -3.21, 20.36], [-6.58, -0.5, 21.33], [-4.7, -1.69, 22.94], [-4.7, -4.76, 22.99], [-6.58, -3.13, 26.17], [-6.58, -0.77, 26.23], [-4.7, -1.97, 27.84], [-4.7, -4.68, 28.81], [-6.58, -1.97, 29.82], [-6.58, -4.68, 30.79], [-4.7, -0.45, 32.41], [-4.7, -3.52, 32.44], [-2.82, -0.19, 7.25], [-2.83, -3.26, 7.28], [-8.47, -4.44, 8.9], [-0.94, -1.73, 9.89], [-2.82, -4.44, 10.88], [-2.82, -1.73, 11.87], [-8.46, -2.93, 13.47], [-0.94, -0.57, 13.53], [-2.82, -4.36, 16.71], [-2.82, -2.01, 16.77], [-8.46, -3.21, 18.37], [-0.94, -0.49, 19.34], [-2.82, -3.21, 20.36], [-2.82, -0.5, 21.33], [-0.94, -1.69, 22.94], [-8.46, -4.76, 22.99], [-2.82, -3.13, 26.17], [-2.82, -0.77, 26.23], [-0.94, -1.97, 27.84], [-8.46, -4.68, 28.82], [-2.82, -1.97, 29.82], [-2.82, -4.68, 30.79], [-0.93, -0.46, 32.4], [-8.47, -3.52, 32.45], [-6.58, -5.6, 7.25], [-6.59, -8.68, 7.28], [-4.7, -9.86, 8.9], [-4.7, -7.15, 9.89], [-6.58, -9.86, 10.88], [-6.58, -7.15, 11.87], [-4.7, -8.35, 13.47], [-4.7, -5.99, 13.53], [-6.58, -9.78, 16.71], [-6.58, -7.43, 16.77], [-4.7, -8.62, 18.37], [-4.7, -5.91, 19.34], [-6.58, -8.63, 20.36], [-6.58, -5.91, 21.33], [-4.7, -7.11, 22.94], [-4.7, -10.18, 22.99], [-6.58, -8.55, 26.17], [-6.58, -6.19, 26.23], [-4.7, -7.39, 27.84], [-4.7, -10.09, 28.81], [-6.58, -7.39, 29.82], [-6.58, -10.1, 30.79], [-4.7, -5.87, 32.41], [-4.7, -8.94, 32.45], [-2.82, -5.6, 7.25], [-10.35, -8.68, 7.28], [-8.47, -9.86, 8.9], [-8.46, -7.15, 9.89], [-10.34, -9.86, 10.88], [-2.82, -7.15, 11.87], [-8.46, -8.35, 13.47], [-8.46, -5.99, 13.53], [-10.34, -9.78, 16.71], [-2.82, -7.43, 16.77], [-8.46, -8.62, 18.37], [-8.46, -5.91, 19.34], [-10.34, -8.63, 20.36], [-2.82, -5.91, 21.33], [-8.46, -7.11, 22.94], [-8.46, -10.18, 22.99], [-10.34, -8.55, 26.17], [-2.82, -6.19, 26.23], [-8.46, -7.39, 27.84], [-8.46, -10.1, 28.81], [-2.82, -7.39, 29.82], [-10.34, -10.1, 30.79], [-8.45, -5.87, 32.41], [-8.46, -8.94, 32.44], [-7.46, -2.79, 46.51], [-7.46, -1.35, 46.51], [-7.44, -2.82, 42.97], [-6.19, -2.09, 42.97], [-7.47, -2.81, 39.47], [-7.46, -1.37, 39.47], [-7.5, -2.83, 35.95], [-6.25, -2.11, 35.96], [-1.2, -0.63, 46.51], [-4.96, -10.02, 46.51], [-1.17, -0.65, 42.97], [-11.2, -10.76, 42.97], [-1.2, -0.64, 39.47], [-4.96, -10.03, 39.47], [-1.23, -0.66, 35.97], [-11.26, -10.77, 35.97], [-6.21, -9.29, 46.51], [-6.21, -7.85, 46.51], [-6.19, -9.32, 42.97], [-4.94, -8.59, 42.97], [-6.21, -9.31, 39.47], [-6.21, -7.86, 39.47], [-6.24, -9.33, 35.97], [-4.99, -8.61, 35.97], [-7.46, -7.13, 46.51], [-7.46, -5.68, 46.51], [-7.44, -7.15, 42.97], [-6.19, -6.43, 42.97], [-7.47, -7.15, 39.47], [-7.46, -5.7, 39.47], [-7.49, -7.16, 35.96], [-6.24, -6.44, 35.95], [-8.72, -4.96, 46.51], [-8.72, -3.52, 46.51], [-8.7, -4.98, 42.97], [-7.44, -4.26, 42.97], [-8.72, -4.97, 39.47], [-8.72, -3.53, 39.46], [-8.75, -5.0, 35.96], [-7.49, -4.27, 35.95], [-4.96, -2.79, 46.51], [-4.96, -1.35, 46.51], [-4.93, -2.82, 42.97], [-3.68, -2.09, 42.97], [-4.96, -2.81, 39.46], [-4.96, -1.37, 39.47], [-4.99, -2.83, 35.96], [-3.74, -2.11, 35.95], [-6.21, -0.63, 46.51], [-9.97, -10.02, 46.51], [-6.19, -0.65, 42.97], [-8.7, -10.76, 42.97], [-6.21, -0.64, 39.47], [-9.97, -10.04, 39.47], [-6.24, -0.66, 35.96], [-8.75, -10.78, 35.96], [-3.7, -9.29, 46.51], [-3.7, -7.85, 46.51], [-3.68, -9.32, 42.97], [-9.95, -8.59, 42.97], [-3.7, -9.31, 39.47], [-3.7, -7.87, 39.47], [-3.73, -9.33, 35.97], [-10.0, -8.61, 35.96], [-4.96, -7.13, 46.51], [-4.96, -5.68, 46.51], [-4.93, -7.15, 42.97], [-3.68, -6.43, 42.97], [-4.96, -7.14, 39.46], [-4.96, -5.7, 39.46], [-4.98, -7.16, 35.96], [-3.73, -6.44, 35.96], [-6.21, -4.96, 46.51], [-6.21, -3.52, 46.51], [-6.19, -4.98, 42.97], [-4.94, -4.26, 42.97], [-6.21, -4.98, 39.47], [-6.21, -3.53, 39.46], [-6.24, -5.0, 35.95], [-4.99, -4.27, 35.96], [-2.45, -2.79, 46.51], [-2.45, -1.35, 46.51], [-2.43, -2.82, 42.97], [-1.17, -2.09, 42.97], [-2.45, -2.81, 39.47], [-2.45, -1.37, 39.47], [-2.48, -2.83, 35.95], [-1.23, -2.11, 35.96], [-3.7, -0.63, 46.51], [-7.46, -10.02, 46.51], [-3.68, -0.65, 42.97], [-6.19, -10.76, 42.97], [-3.7, -0.65, 39.47], [-7.47, -10.03, 39.46], [-3.73, -0.66, 35.96], [-6.24, -10.77, 35.97], [-8.72, -9.29, 46.51], [-8.72, -7.85, 46.51], [-8.7, -9.32, 42.97], [-7.44, -8.59, 42.97], [-8.72, -9.31, 39.47], [-8.72, -7.87, 39.46], [-8.75, -9.33, 35.96], [-7.5, -8.61, 35.97], [-9.97, -7.13, 46.51], [-2.45, -5.68, 46.51], [-9.95, -7.15, 42.97], [-8.7, -6.43, 42.97], [-9.97, -7.15, 39.47], [-2.45, -5.7, 39.46], [-10.0, -7.16, 35.96], [-8.75, -6.44, 35.96], [-3.7, -4.96, 46.51], [-3.7, -3.52, 46.51], [-3.68, -4.98, 42.97], [-2.43, -4.26, 42.97], [-3.7, -4.98, 39.46], [-3.71, -3.54, 39.47], [-3.73, -5.0, 35.95], [-2.48, -4.27, 35.95]], "relaxed_positions_A": [[-6.58, -0.19, 7.25], [-6.59, -3.26, 7.28], [-4.7, -4.44, 8.9], [-4.7, -1.73, 9.89], [-6.58, -4.44, 10.88], [-6.58, -1.73, 11.87], [-4.7, -2.93, 13.47], [-4.7, -0.57, 13.53], [-6.58, -4.36, 16.71], [-6.58, -2.01, 16.77], [-4.7, -3.21, 18.37], [-4.7, -0.49, 19.34], [-6.58, -3.21, 20.36], [-6.58, -0.5, 21.33], [-4.7, -1.69, 22.94], [-4.7, -4.76, 22.99], [-6.58, -3.13, 26.17], [-6.58, -0.77, 26.23], [-4.7, -1.97, 27.84], [-4.7, -4.68, 28.81], [-6.58, -1.97, 29.83], [-6.58, -4.68, 30.8], [-4.7, -0.44, 32.43], [-4.7, -3.5, 32.42], [-2.82, -0.19, 7.25], [-2.83, -3.26, 7.28], [-8.47, -4.44, 8.9], [-0.94, -1.73, 9.89], [-2.82, -4.44, 10.88], [-2.82, -1.73, 11.87], [-8.46, -2.93, 13.47], [-0.94, -0.57, 13.53], [-2.82, -4.36, 16.71], [-2.82, -2.01, 16.77], [-8.46, -3.21, 18.37], [-0.94, -0.49, 19.34], [-2.82, -3.21, 20.36], [-2.82, -0.5, 21.33], [-0.94, -1.69, 22.94], [-8.46, -4.76, 22.99], [-2.82, -3.13, 26.17], [-2.82, -0.77, 26.23], [-0.94, -1.97, 27.84], [-8.46, -4.68, 28.81], [-2.82, -1.97, 29.83], [-2.82, -4.68, 30.8], [-0.94, -0.44, 32.43], [-8.46, -3.51, 32.43], [-6.58, -5.6, 7.25], [-6.59, -8.68, 7.28], [-4.7, -9.86, 8.9], [-4.7, -7.15, 9.89], [-6.58, -9.86, 10.88], [-6.58, -7.15, 11.87], [-4.7, -8.35, 13.47], [-4.7, -5.99, 13.53], [-6.58, -9.78, 16.71], [-6.58, -7.43, 16.77], [-4.7, -8.62, 18.37], [-4.7, -5.91, 19.34], [-6.58, -8.63, 20.36], [-6.58, -5.91, 21.33], [-4.7, -7.11, 22.94], [-4.7, -10.18, 22.99], [-6.58, -8.55, 26.17], [-6.58, -6.19, 26.23], [-4.7, -7.39, 27.84], [-4.7, -10.1, 28.81], [-6.58, -7.39, 29.83], [-6.58, -10.1, 30.8], [-4.71, -5.85, 32.43], [-4.7, -8.92, 32.43], [-2.82, -5.6, 7.25], [-10.35, -8.68, 7.28], [-8.47, -9.86, 8.9], [-8.46, -7.15, 9.89], [-10.34, -9.86, 10.88], [-2.82, -7.15, 11.87], [-8.46, -8.35, 13.47], [-8.46, -5.99, 13.53], [-10.34, -9.78, 16.71], [-2.82, -7.43, 16.77], [-8.46, -8.62, 18.37], [-8.46, -5.91, 19.34], [-10.34, -8.63, 20.36], [-2.82, -5.91, 21.33], [-8.46, -7.11, 22.94], [-8.46, -10.18, 22.99], [-10.34, -8.55, 26.17], [-2.82, -6.19, 26.23], [-8.46, -7.39, 27.84], [-8.46, -10.1, 28.81], [-2.82, -7.39, 29.83], [-10.34, -10.1, 30.79], [-8.46, -5.86, 32.43], [-8.46, -8.92, 32.43], [-7.49, -2.75, 46.29], [-7.49, -1.3, 46.29], [-7.47, -2.77, 42.76], [-6.21, -2.05, 42.76], [-7.48, -2.81, 39.4], [-7.48, -1.36, 39.4], [-7.48, -2.82, 35.99], [-6.23, -2.1, 35.99], [-1.22, -0.58, 46.29], [-4.98, -9.97, 46.29], [-1.2, -0.6, 42.76], [-11.23, -10.72, 42.76], [-1.21, -0.64, 39.39], [-4.97, -10.03, 39.39], [-1.21, -0.65, 36.0], [-11.24, -10.77, 36.0], [-6.24, -9.25, 46.29], [-6.24, -7.81, 46.29], [-6.21, -9.27, 42.76], [-4.96, -8.55, 42.76], [-6.23, -9.31, 39.39], [-6.23, -7.86, 39.39], [-6.23, -9.33, 36.0], [-4.97, -8.6, 36.01], [-7.49, -7.08, 46.29], [-7.49, -5.64, 46.29], [-7.47, -7.11, 42.76], [-6.21, -6.38, 42.76], [-7.48, -7.14, 39.39], [-7.48, -5.7, 39.4], [-7.48, -7.16, 35.99], [-6.23, -6.44, 35.99], [-8.74, -4.92, 46.29], [-8.74, -3.47, 46.29], [-8.72, -4.94, 42.76], [-7.47, -4.22, 42.76], [-8.73, -4.97, 39.4], [-8.74, -3.52, 39.4], [-8.73, -4.99, 35.98], [-7.48, -4.27, 35.98], [-4.98, -2.75, 46.29], [-4.98, -1.3, 46.29], [-4.96, -2.77, 42.76], [-3.71, -2.05, 42.76], [-4.97, -2.81, 39.39], [-4.98, -1.36, 39.39], [-4.97, -2.82, 35.99], [-3.72, -2.1, 35.99], [-6.24, -0.58, 46.29], [-10.0, -9.97, 46.29], [-6.21, -0.6, 42.76], [-8.72, -10.72, 42.76], [-6.23, -0.64, 39.4], [-9.99, -10.03, 39.4], [-6.23, -0.66, 36.0], [-8.74, -10.77, 36.0], [-3.73, -9.25, 46.29], [-3.73, -7.81, 46.29], [-3.71, -9.27, 42.76], [-9.98, -8.55, 42.76], [-3.72, -9.31, 39.39], [-3.72, -7.86, 39.39], [-3.72, -9.32, 36.01], [-9.99, -8.6, 36.0], [-4.98, -7.08, 46.29], [-4.98, -5.64, 46.29], [-4.96, -7.11, 42.76], [-3.71, -6.38, 42.76], [-4.98, -7.14, 39.39], [-4.98, -5.69, 39.39], [-4.97, -7.16, 36.0], [-3.72, -6.43, 35.99], [-6.24, -4.92, 46.29], [-6.24, -3.47, 46.29], [-6.21, -4.94, 42.76], [-4.96, -4.22, 42.76], [-6.23, -4.97, 39.39], [-6.23, -3.53, 39.39], [-6.23, -4.99, 35.99], [-4.97, -4.27, 35.99], [-2.48, -2.75, 46.29], [-2.48, -1.3, 46.29], [-2.45, -2.77, 42.76], [-1.2, -2.05, 42.76], [-2.47, -2.8, 39.39], [-2.47, -1.36, 39.39], [-2.47, -2.82, 35.99], [-1.21, -2.1, 35.99], [-3.73, -0.58, 46.29], [-7.49, -9.97, 46.29], [-3.71, -0.6, 42.76], [-6.21, -10.72, 42.76], [-3.72, -0.64, 39.39], [-7.48, -10.03, 39.39], [-3.72, -0.65, 36.0], [-6.23, -10.77, 36.0], [-8.74, -9.25, 46.29], [-8.74, -7.81, 46.29], [-8.72, -9.27, 42.76], [-7.47, -8.55, 42.76], [-8.73, -9.31, 39.4], [-8.74, -7.86, 39.4], [-8.73, -9.32, 36.0], [-7.48, -8.6, 36.0], [-10.0, -7.08, 46.29], [-2.48, -5.64, 46.29], [-9.98, -7.11, 42.76], [-8.72, -6.38, 42.76], [-9.99, -7.14, 39.39], [-2.46, -5.69, 39.39], [-9.99, -7.16, 35.99], [-8.73, -6.43, 35.99], [-3.73, -4.92, 46.29], [-3.73, -3.47, 46.29], [-3.71, -4.94, 42.76], [-2.45, -4.22, 42.76], [-3.72, -4.98, 39.39], [-3.72, -3.53, 39.39], [-3.72, -4.99, 35.99], [-2.47, -4.27, 35.98]], "largest_force_eV_per_A": 0.175}, "notes_on_the_results": {"warnings": ["The Fermi level has reached r²SCAN's own conduction band, whose carriers hold it back, so the barriers are less sure. The edges are read just behind the relaxed atoms.", "C has few states at its Fermi level, which its faces, strain or doping can therefore move, and it's calculated without spin–orbit coupling. On this k-mesh its slab shows a gap of 0.42 eV, within which that level is unsure, and the standard errors allow half of it."]}, "run_times": ["structure search with the learned potential PET-MAD and D3 (216 atoms): 572 s on 16 vCPUs (Intel Xeon).", "r²SCAN+rVV10 potentials and edges of a bulk crystal in our DFT code (8 atoms): 10 s on 16 vCPUs (AMD EPYC).", "HSE06 band edges of a bulk crystal in our DFT code (8 atoms): 9 s on 16 vCPUs (AMD EPYC).", "r²SCAN+rVV10 relaxation of a slab in our DFT code, 3 runs (96 to 216 atoms): 172 to 1,751 s each on 16 vCPUs (Intel Xeon).", "r²SCAN+rVV10 single point of a slab in our DFT code (216 atoms): 400 s on 60 vCPUs (AMD EPYC).", "r²SCAN+rVV10 single point of a slab in our DFT code, 2 runs (96 to 120 atoms): 150 to 518 s each on 16 vCPUs (Intel Xeon)."]}